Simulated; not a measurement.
{"formula": "SrAgP3O9", "space_group": "P-1", "property": "effective masses", "method": {"name": "r²SCAN without spin–orbit coupling or phonons, as the bare bands' conductivity masses, averaged over each edge's carriers at 300 K", "program": "The DFT code and BoltzTraP2 26.3.1", "known_error": "We have no test on bands as narrow as its holes', whose masses depend strongly on the functional, and whose real carriers often hop as small polarons, while in our tests the electrons' masses of 12 semiconductors were 8% off HSE06's."}, "notes": ["A carrier's mass is the harmonic mean over directions.", "The distance to the next band is the least at one k-point, among the states within 0.1 eV of the edge.", "A density-of-states mass gives the effective density of states at 300 K, and can lie under the conductivity mass where a band isn't parabolic.", "Coordinates of k are in the reciprocal axes of the conventional cell.", "The remaining notes are on the crystal's structure and ground state.", "r²SCAN puts Cu's and Ag's filled d levels too high, so such a compound's gap is typically 0.8 to 1.5 eV too narrow, and can close."], "values": {"electron_mass_mₑ": 0.63, "electron_masses_by_direction_mₑ": {"at 2° from the normal to the ab plane": 0.58, "at 6° from b": 0.64, "at 11° from the normal to the bc plane": 0.67}, "electron_density_of_states_mass_mₑ": 0.62, "effective_density_of_conduction_states_at_300_K_per_cm3": 1.2e+19, "conduction_bottom_at": "Γ", "distance_to_the_next_conduction_band_eV": 2.12, "hole_mass_mₑ": 11, "hole_masses_by_direction_mₑ": {"at 7° from [01−1]": 7.0, "at 10° from [011]": 10, "at 5° from a": 27}, "hole_density_of_states_mass_mₑ": 7.8, "effective_density_of_valence_states_at_300_K_per_cm3": 5.5e+20, "valence_top_at": "zone-boundary point k = (0, 0.5, 0.5)", "distance_to_the_next_valence_band_eV": 0.0}, "structure": {"cell": {"a": 6.804, "b": 7.193, "c": 7.871, "alpha": 83.58, "beta": 81.33, "gamma": 83.99}, "sites": [["Ag", "2i", 0.0184, 0.1031, 0.1543], ["Sr", "2i", 0.4957, 0.7674, 0.8592], ["P", "2i", 0.1078, 0.6128, 0.2259], ["P", "2i", 0.3072, 0.8277, 0.4425], ["P", "2i", 0.3311, 0.2884, 0.7747], ["O", "2i", 0.1263, 0.3531, 0.7058], ["O", "2i", 0.1634, 0.7543, 0.076], ["O", "2i", 0.1611, 0.41, 0.2086], ["O", "2i", 0.1915, 0.6635, 0.3938], ["O", "2i", 0.2652, 0.8333, 0.6329], ["O", "2i", 0.2771, 0.0025, 0.325], ["O", "2i", 0.3214, 0.1093, 0.8932], ["O", "2i", 0.4118, 0.4413, 0.849], ["O", "2i", 0.4612, 0.2531, 0.5921]], "relaxed_in": "r²SCAN", "starting_structure": "a guess, made by putting other elements into another crystal's structure, and relaxing or resizing it with learned potentials"}, "ground_state": {"method": "r²SCAN", "program": "dft", "energy_above_hull_meV_per_atom": 0, "magnetic_order": "none"}, "run_times": {"this_property": ["r²SCAN single point with band energies, 5 runs (28 atoms, 30 k-points): from 18 s (bands at 74 k-points) to 43 s (bands at 229 k-points) on 16 vCPUs, summing to 2.6 min.", "BoltzTraP2, band interpolation and Boltzmann transport (28 atoms, 4 bands, 563 irreducible k-points): 6 s on 4 vCPUs (AMD EPYC).", "Together these used 41 vCPU-minutes."]}}